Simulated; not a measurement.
{"series": "O replaced by 2 X (2.5 per nm²), on bare amorphous HfO₂", "what_changes": "the halogen X", "about": "These values are gathered from the members' own records, and the series may have further members that aren't given here. A pair of members is compared in the methods that have both. The methods disagree on it if two put it in opposite orders, each by more than any stated margin, and it's otherwise too close to tell if one is within that margin. Signs are counted likewise. A percentage is null where the mean size is within the margin. Agreement between methods doesn't show that they're right.", "quantities": [{"quantity": "the mean energy of O(surface) + 2 HX(g) → 2 X(surface) + H₂O(g), in eV", "methods_and_checks": ["r²SCAN+rVV10, on the lowest structures that a search on learned potentials and DFT's relaxations found. A mean or a change counts from the starting surface. RPBE, rev-vdW-DF2 and HSE06 are single points on the r²SCAN+rVV10 structures and lattice, and of those only rev-vdW-DF2 has dispersion. The cell keeps the untreated lattice, so a modified layer can be strained. Energies have no zero-point, thermal or spin–orbit terms, and none is a barrier. These values haven't been checked against measurements."], "members": [{"member": "F", "note": "Back bonds broken in the cell, besides those of the atoms that were exchanged: 3. Added atoms that lie beneath a neighbour: 0. Atoms other than H, N, O, S and halogens that lie over 1.2 Å from the starting places that they best match: 1 Hf (up to 1.6 Å). New bonds among the surface's own atoms: 2 Hf–O.", "r²SCAN+rVV10": -2.48, "RPBE": -1.97, "rev-vdW-DF2": -2.23, "HSE06": -2.26}, {"member": "Cl", "note": "Back bonds broken in the cell, besides those of the atoms that were exchanged: 3. Added atoms that lie beneath a neighbour: 0. Atoms other than H, N, O, S and halogens that lie over 1.2 Å from the starting places that they best match: 1 Hf (up to 1.9 Å). New bonds among the surface's own atoms: 2 Hf–O.", "r²SCAN+rVV10": -2.06, "RPBE": -1.33, "rev-vdW-DF2": -1.81, "HSE06": -1.82}, {"member": "Br", "note": "Back bonds broken in the cell, besides those of the atoms that were exchanged: 1. Added atoms that lie beneath a neighbour: 0. New bonds among the surface's own atoms: 3 Hf–O.", "r²SCAN+rVV10": -2.05, "RPBE": -0.92, "rev-vdW-DF2": -1.72, "HSE06": -1.64}], "agreement": {"margin": 0.03, "all methods": {"on_each_member's_sign": {"agree": 3, "disagree": 0}, "on_each_pair's_order": {"agree": 2, "disagree": 0, "too_close_to_tell": 1}}, "RPBE against r²SCAN+rVV10": {"on_each_member's_sign": {"agree": 3, "disagree": 0}, "on_each_pair's_order": {"agree": 2, "disagree": 0, "too_close_to_tell": 1}, "mean_difference": 0.79, "mean_absolute_difference_as_percent_of_the_mean_size": 36.0, "mean_absolute_difference_in_changes_between_members_as_percent_of_their_mean_size": 144.2}, "rev-vdW-DF2 against r²SCAN+rVV10": {"on_each_member's_sign": {"agree": 3, "disagree": 0}, "on_each_pair's_order": {"agree": 2, "disagree": 0, "too_close_to_tell": 1}, "mean_difference": 0.277, "mean_absolute_difference_as_percent_of_the_mean_size": 12.6, "mean_absolute_difference_in_changes_between_members_as_percent_of_their_mean_size": 18.6}, "HSE06 against r²SCAN+rVV10": {"on_each_member's_sign": {"agree": 3, "disagree": 0}, "on_each_pair's_order": {"agree": 2, "disagree": 0, "too_close_to_tell": 1}, "mean_difference": 0.29, "mean_absolute_difference_as_percent_of_the_mean_size": 13.2, "mean_absolute_difference_in_changes_between_members_as_percent_of_their_mean_size": 44.2}}}, {"quantity": "the rise of the vacuum level over the slab's inside, in eV", "methods_and_checks": ["r²SCAN+rVV10, on the lowest structures that a search on learned potentials and DFT's relaxations found. A mean or a change counts from the starting surface. RPBE, rev-vdW-DF2 and HSE06 are single points on the r²SCAN+rVV10 structures and lattice, and of those only rev-vdW-DF2 has dispersion. The cell keeps the untreated lattice, so a modified layer can be strained. Energies have no zero-point, thermal or spin–orbit terms, and none is a barrier. These values haven't been checked against measurements. A rebuilt layer's shift of levels depends on the structure that its search ended in, which all the methods share. In 76 such layers a second search moved it by a mean 22% (0.24 eV) in r²SCAN+rVV10, and by up to 2 eV, with a change of sign. It moved 78 plain overlayers' shifts by a mean 4%, and seven of those by 0.05 to 0.5 eV."], "members": [{"member": "F", "r²SCAN+rVV10": 0.16, "RPBE": 0.17, "rev-vdW-DF2": 0.16, "HSE06": 0.15}, {"member": "Cl", "r²SCAN+rVV10": 0.79, "RPBE": 0.83, "rev-vdW-DF2": 0.73, "HSE06": 0.78}, {"member": "Br", "r²SCAN+rVV10": 0.39, "RPBE": 0.41, "rev-vdW-DF2": 0.31, "HSE06": 0.37}], "agreement": {"margin": 0.03, "all methods": {"on_each_member's_sign": {"agree": 3, "disagree": 0}, "on_each_pair's_order": {"agree": 3, "disagree": 0}}, "RPBE against r²SCAN+rVV10": {"on_each_member's_sign": {"agree": 3, "disagree": 0}, "on_each_pair's_order": {"agree": 3, "disagree": 0}, "mean_difference": 0.0233, "mean_absolute_difference_as_percent_of_the_mean_size": 5.2, "mean_absolute_difference_in_changes_between_members_as_percent_of_their_mean_size": 4.8}, "rev-vdW-DF2 against r²SCAN+rVV10": {"on_each_member's_sign": {"agree": 3, "disagree": 0}, "on_each_pair's_order": {"agree": 3, "disagree": 0}, "mean_difference": -0.0467, "mean_absolute_difference_as_percent_of_the_mean_size": 10.4, "mean_absolute_difference_in_changes_between_members_as_percent_of_their_mean_size": 12.7}, "HSE06 against r²SCAN+rVV10": {"on_each_member's_sign": {"agree": 3, "disagree": 0}, "on_each_pair's_order": {"agree": 3, "disagree": 0}, "mean_difference": -0.0133, "mean_absolute_difference_as_percent_of_the_mean_size": 3.0, "mean_absolute_difference_in_changes_between_members_as_percent_of_their_mean_size": 1.6}}}, {"quantity": "the energy to take off HfX₄(g), in eV", "methods_and_checks": ["r²SCAN+rVV10. Each value is one local removal from the lowest structure that a search found, with ligands from within 5 Å. What stays behind was only relaxed, so a value is an upper bound, and can jump by several eV between members with the atom that was within reach and how well its hole heals. All the methods share those structures, so their agreement doesn't make such a jump a trend in etching. None has been checked against a measurement. RPBE, rev-vdW-DF2 and HSE06 are single points on the r²SCAN+rVV10 structures and lattice, and of those only rev-vdW-DF2 has dispersion. The cell keeps the untreated lattice, so a modified layer can be strained. Energies have no zero-point, thermal or spin–orbit terms, and none is a barrier."], "members": [{"member": "F", "note": "Bonds cut: 3 Hf–O and 5 Hf–F. It had 4 of its 4 ligands, but by the net change it left 1 of those behind, and took 1 from other atoms.", "r²SCAN+rVV10": 6.19, "RPBE": 3.93, "rev-vdW-DF2": 5.35, "HSE06": 5.3}, {"member": "Cl", "note": "Bonds cut: 3 Hf–O and 5 Hf–Cl. It had 4 of its 4 ligands, but by the net change it left 1 of those behind, and took 1 from other atoms.", "r²SCAN+rVV10": 5.76, "RPBE": 3.16, "rev-vdW-DF2": 5.06, "HSE06": 4.68}, {"member": "Br", "note": "Bonds cut: 3 Hf–O and 5 Hf–Br. It had 4 of its 4 ligands already.", "r²SCAN+rVV10": 6.32, "RPBE": 2.6, "rev-vdW-DF2": 5.43, "HSE06": 4.71}], "agreement": {"margin": 0.03, "all methods": {"on_each_member's_sign": {"agree": 3, "disagree": 0}, "on_each_pair's_order": {"agree": 1, "disagree": 2}}, "RPBE against r²SCAN+rVV10": {"on_each_member's_sign": {"agree": 3, "disagree": 0}, "on_each_pair's_order": {"agree": 1, "disagree": 2}, "mean_difference": -2.86, "mean_absolute_difference_as_percent_of_the_mean_size": 47.0, "mean_absolute_difference_in_changes_between_members_as_percent_of_their_mean_size": 260.7}, "rev-vdW-DF2 against r²SCAN+rVV10": {"on_each_member's_sign": {"agree": 3, "disagree": 0}, "on_each_pair's_order": {"agree": 3, "disagree": 0}, "mean_difference": -0.81, "mean_absolute_difference_as_percent_of_the_mean_size": 13.3, "mean_absolute_difference_in_changes_between_members_as_percent_of_their_mean_size": 33.9}, "HSE06 against r²SCAN+rVV10": {"on_each_member's_sign": {"agree": 3, "disagree": 0}, "on_each_pair's_order": {"agree": 1, "disagree": 1, "too_close_to_tell": 1}, "mean_difference": -1.19, "mean_absolute_difference_as_percent_of_the_mean_size": 19.6, "mean_absolute_difference_in_changes_between_members_as_percent_of_their_mean_size": 128.6}}}]}